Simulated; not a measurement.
{"film": "amorphous In–Zn oxide (In:Zn = 1:1)", "defect": "a doubly ionised oxygen vacancy", "series": "Oxygen vacancies in whole cells of amorphous In–Ga–Zn oxides, from film to film", "method": "Plane-wave PAW DFT in our DFT code, at the one k-point (¼, ¼, ¼) and at the film's own fixed lattice. r²SCAN found the structures, with the middle of a smooth cutoff at 330 eV in the searches and then at 540 eV. HSE06, DD-PBE0 and HISS are single points at those structures, at 510 eV. DD-PBE0 has 1/ε∞ = 0.248 of exact exchange, by the film's calculated ε∞, and HISS is a double range-separated hybrid. An even number of electrons was relaxed without spin, and then tested for a lower magnetic state in r²SCAN, but not in the hybrids. \"HSE06, relaxed\" has each structure converged again in HSE06. The search alone was at the k-point (½, ½, ½). A site is named by the metals about its O in the perfect film. A vacancy's site is the O's place that is left over when all O are matched to those by the least movement. The vacancy was relaxed at every O, and again with each near O halfway into it. Further starts came from a learned potential, which relaxed nine hard shakes at every O, and annealed the 16 lowest sites for 16 ps at up to 900 K. The neutral vacancy was relaxed at every O and about the lowest ionised forms, with metals drawn together, but had no anneal of its own, which may raise the level. A neutral form counts only if it keeps its electrons, though one that gives them to the conduction band may lie lower. A minimum or a hop wasn't kept if its atoms that move over 0.5 Å (16 or more, for a neutral form) form a chain across the cell, and so join their own images. A glass can relax for good when it's disturbed. So at low or limiting minima the defect was undone and the film relaxed, and any gain of over 0.05 eV was added back there, and at each minimum that is nearer to that film than to the first. That test can miss a gain, so a low site may still owe some of its depth to one. It can also find a gain that a form hadn't taken, which puts that form too high. A vacancy's O was put back in its own place and in other holes, 24 of them for the lowest sites. Hops between those minima were then tried in rounds, the likeliest to carry the flow first, by nudged elastic bands, and each saddle was converged and relaxed down both sides. It gets the lesser of their gains, and lies no lower than either. A converged elastic band also joins its own ends, at its top, and a low one that failed to was run longer, with twice the images. A band can step over a narrow saddle or a gain, or pass through a minimum or a hop that spans the cell, and so may join its ends too low. A minimum's chain across the cell was counted from the first film. But once the search had ended, up to two refused minima of charge +2 were tested further, if they lay over 0.05 eV under the lowest and had no chain as counted from a film that had relaxed for good. Each was kept if it stayed that low after more tests for a gain, and also after allowing for its change against plain vacancies in a cell four times as large. A gain that those tests found was also added back at any kept minimum that is nearer to its film than to every earlier one. The long-range barrier is the top of the lowest way that was found from a site to its own periodic image, over the cell's lowest site, without the zero-point energy. The diffusivity D is that of one defect in equilibrium on the whole periodic network, as the mean of three axes. The search aims at the lowest way in any direction, so D is often that of one channel, which repeats from cell to cell. Rates are from harmonic transition-state theory with quantum modes and no thermal expansion, times Skodje and Truhlar's tunnelling factor for a parabolic barrier. A prefactor is one saddle's rate divided by exp(−barrier/kT), so it includes the zero-point energy, which the barrier leaves out. Every method's rate has r²SCAN's prefactor, in which any other mode within 15 cm⁻¹ of zero counts as 15. The modes are the whole cell's, at the search's settings. A site's share of the time includes its vibrations' free energy, and a rate from the lowest site counts only for that site's share. Only the sites and saddles that matter most were converged at 540 eV, and have their own hybrids and modes. The rest keep the search's energies, moved as those moved on average, though a hybrid can reorder them by a few tenths of an eV. A linear fit of ours, of the hybrids' energies to interatomic distances, then picked any further minima of charge +2 that a hybrid might put under the lowest, and up to three of those were converged too. One was passed over if it lay in another relaxed film, or if its own or a neighbour's undoing showed a gain in r²SCAN, or by that fit one of over half its depth in a hybrid. No value is the fit's. It also picked saddles to converge, where their assumed heights made a hybrid's way across seem too low or too high. A step's free energy is never taken as lower than that of either end. Where unconverged minima more than halved D in that way, the weightiest were converged too. A missed hop would make D too low, and a missed deeper site too high. A real film also has rarer and deeper sites than one cell, and other defects that trap, so fewer defects should move more slowly there. A formation energy has the Fermi level at the same method's conduction edge, with the atoms at rest, counts O from ½O₂ and H from ½H₂, and has Kumagai and Oba's correction for a charge's images, as the mean over the cell's converged structures at that charge. The level is the Fermi level at which the lowest forms that were found at the two charges tie, wherever they lie in the cell. It's counted from that edge, so one in the gap is negative. D is the vacancy's, as the net flow of O that it carries, and not a tracer's. D at the edge is for the Fermi level at the conduction edge, if the ionised vacancy freely becomes the cell's lowest neutral one, which is assumed not to move. That one's hops would raise it, and a lower neutral form would lower it. It leaves out the charge +1, and the change in vibrations between those two. In, Ga and Zn count as bonded to O within 2.65, 2.35 and 2.5 Å, and to H within 2.45, 2.2 and 2.25. A bond to O is broken or made if it passes that by 0.15 Å on both sides.", "film's_making": "The film is modelled by 7 cubic, periodic and stoichiometric cells of 162 atoms, with no surface and no hydrogen of their own. A learned potential cooled each from a melt, at 10 K/ps from 1,900 to 700 K, at no pressure. 5 more of this film's cells were dropped for beginning to crystallise. r²SCAN relaxed the cells to zero pressure, though a cube keeps a shear stress of about 1 GPa, and aged them: it put a vacancy (neutral, and +2) or a proton at each O, or a hydride beside each metal atom, relaxed, undid that and relaxed again, and kept any form that was over 0.04 eV lower with no O–O or metal–metal bond. A wider search can still find lower ones. A sputtered or ALD film isn't made so, and its structure may differ.", "known_errors": "An ionised vacancy's change fills much of so small a cell, so one cell's figures are rough. In six cells of different compositions, r²SCAN's search went on with more starts at every O, about 65% more hops and a longer anneal at 1,000 K. That found a lower way across in three, by 0.10 to 0.32 eV, and moved the barrier by 0.13 eV (root mean square; 9%) and D at 300 °C by 0.9 of a decade. In 12 cells the lowest site and the two weightiest saddles were converged again in a cell eight times as large, in r²SCAN at the lower cutoff and with no new search. The heights of 19 saddles moved by 0.27 eV (root mean square; 19% of the mean barrier), and by up to 0.8, while 5 didn't converge. None of those cells was of lowered density. A minimum that is nearer to several relaxed films than to the first takes the greatest of their gains, which may be too much. At the search's own sites every method takes r²SCAN's gain, which the lowest has in about a third of the cells. Some of a site's depth in a hybrid may be a gain of the film's that r²SCAN lacks. The remaining tests were of single hops in such films. At the full cutoff and with opposite finite differences, 12 hops' r²SCAN prefactors moved by 0.08 of a decade (root mean square; 20%), but the harmonic approximation itself wasn't tested. At the same structures, 31 r²SCAN barriers differed in VASP by 0.05 eV (root mean square; 6%). Against the RPA at the same structures, 36 barriers of defects with H were on average 12% lower in r²SCAN, and 7 to 8% in HSE06 and DD-PBE0, while HISS's scattered by 12%. For 24 of bare vacancies, the root mean square difference was 5% in HSE06 and DD-PBE0, 10% in r²SCAN and 14% in HISS.", "lab_check": "We found no measured barrier or rate that is known to be this defect's, so these values are unchecked. Models of films' anneals and transistors' drift that were built on like calculations have missed their tests against measurements.", "cell": {"name": "cell 3", "atoms": "In36 Zn36 O90", "side_Å": 12.68, "film's_density_g/cm³": 6.32, "defects_per_cm³": "5e+20"}, "search": "672 relaxations and 630 tried hops gave 495 minima and 282 saddles that were kept. Of those, 8 sites and 12 tops were converged at 540 eV and kept, which in r²SCAN at 300 °C have 93% of the defect's time and 92% of the resistance. The main ones are given.", "lowest_sites": [{"site": "O 88 (In4)", "film's_change": {"furthest_move": "O by 1.39 Å", "move_over_0.5_Å": "13 O, 11 Zn and 4 In", "bonds_broken": "4 In–O and 13 Zn–O", "bonds_made": "6 In–O and 8 Zn–O"}, "over_the_lowest_eV": {"r²SCAN": 0.0, "HSE06": 0.0, "DD-PBE0": 0.0, "HISS": 0.28, "HSE06, relaxed": 0.0}, "share_of_the_defect's_time_in_r²SCAN": {"100 °C": "98%", "400 °C": "34%"}, "notes": ["The site and the change that are given are counted from the first film, by which this form spans the cell. It lies nearer to a film that has itself relaxed, in which it's the vacancy of an O on In2Zn2, 4.4 Å from that site, and moves 2 atoms by over 0.5 Å. It was kept after the search had ended, so no hop from it or neutral form about it was tried, and the barrier and D take the search's way across, which wasn't sought in its own film.", "In r²SCAN at the search's settings it lies 0.15 eV (16% of the long-range barrier) under the lowest site that the search kept. Relaxed again in a cell four times as large, where its form may change, it rises by 0.01 eV (1%) against plain vacancies, which isn't included.", "Its own film has gained 0.21 eV in the search's r²SCAN, and at the higher cutoffs 0.19 eV in r²SCAN, 0.28 eV in HSE06, 0.28 eV in DD-PBE0 and 0.54 eV in HISS. Each method had its own gain added back, with HSE06's for relaxed HSE06. For D that gain is a free energy, with both films' vibrations, and is never under zero. The search's own sites lack those corrections, so their shares of the time don't quite compare, and for D at the edge the neutral form has the vibrations of the lowest of them."]}, {"site": "O 88 (In4)", "film's_change": {"furthest_move": "O by 1.34 Å", "move_over_0.5_Å": "7 O, 4 Zn and 1 In", "bonds_broken": "3 In–O and 5 Zn–O", "bonds_made": "3 In–O and 4 Zn–O"}, "over_the_lowest_eV": {"r²SCAN": 0.16, "HSE06": 0.09, "DD-PBE0": 0.09, "HISS": 0.18, "HSE06, relaxed": 0.09}, "share_of_the_defect's_time_in_r²SCAN": {"100 °C": "0%", "400 °C": "1%"}}, {"site": "O 88 (In4)", "film's_change": {"furthest_move": "O by 1.46 Å", "move_over_0.5_Å": "7 O, 5 Zn and 2 In", "bonds_broken": "3 In–O and 7 Zn–O", "bonds_made": "4 In–O and 4 Zn–O"}, "over_the_lowest_eV": {"r²SCAN": 0.18, "DD-PBE0": 0.03, "HISS": 0.0}, "share_of_the_defect's_time_in_r²SCAN": {"100 °C": "0%", "400 °C": "0%"}, "notes": ["Here or in a minimum beside it the film itself has relaxed for good, for which 0.07 eV, from the search, was added to every method's energy."]}, {"site": "O 88 (In4)", "film's_change": {"furthest_move": "O by 1.32 Å", "move_over_0.5_Å": "11 O and 3 Zn", "bonds_broken": "2 In–O and 8 Zn–O", "bonds_made": "5 In–O and 4 Zn–O"}, "over_the_lowest_eV": {"r²SCAN": 0.18, "HSE06": 0.18, "DD-PBE0": 0.17, "HISS": 0.31, "HSE06, relaxed": 0.18}, "share_of_the_defect's_time_in_r²SCAN": {"100 °C": "2%", "400 °C": "39%"}}], "lowest_way_across_in_r²SCAN": {"steps": 15, "sites": "O 137 (In3Zn), O 112 (InZn3), O 91 (InZn4), O 115 (In3Zn), O 137 (In3Zn)"}, "limiting_steps": [{"step": "O moves into the vacancy", "top": "a saddle", "sites": ["In3Zn", "In3Zn"], "O_moves_Å": 2.2, "film's_change": {"furthest_move": "O by 2.39 Å", "move_over_0.5_Å": "3 O and 1 In", "bonds_broken": "2 In–O and 3 Zn–O", "bonds_made": "2 In–O and 2 Zn–O"}, "moving_O's_metals": "In at 2.11 Å (5 O), Zn at 2.12 Å (4 O), In at 2.17 Å (5 O), Zn at 2.37 Å (4 O), In at 2.53 Å (6 O)", "atoms_within_3.5_Å_of_the_moving_O_xyz": "O 0.00 0.00 0.00; In -1.59 0.14 -1.38; Zn -1.32 -0.02 1.65; In 1.15 -1.62 0.87; Zn 1.81 0.56 -1.42; In 0.52 2.47 0.26; O 0.38 1.78 -1.87; O 0.26 -0.83 2.64; O -2.65 -0.80 0.24; O 2.53 1.57 0.04; O 0.12 1.98 2.24; O 1.60 -2.59 -0.95", "imaginary_wavenumber_cm⁻¹": 58, "over_the_lowest_site_eV": {"HSE06": 1.07, "DD-PBE0": 1.07, "HSE06, relaxed": 1.07}, "prefactor_from_r²SCAN's_lowest_site_THz": {"100 °C": 1.2, "200 °C": 1.7, "300 °C": 3.4, "400 °C": 5.5}, "share_of_the_network's_resistance_in_r²SCAN": {"100 °C": "30%", "400 °C": "28%"}, "sets_the_barrier_in": ["r²SCAN", "HSE06", "DD-PBE0", "HSE06, relaxed"]}, {"step": "the film rearranges about the defect", "top": "a saddle", "sites": ["In3Zn"], "O_moves_Å": 1.03, "film's_change": {"furthest_move": "O by 1.03 Å", "move_over_0.5_Å": "4 O and 1 In", "bonds_broken": "2 In–O and 2 Zn–O", "bonds_made": "4 In–O"}, "moving_O's_metals": "Zn at 2.01 Å (4 O), Zn at 2.12 Å (5 O), In at 2.15 Å (5 O), In at 2.44 Å (6 O)", "atoms_within_3.5_Å_of_the_moving_O_xyz": "O 0.00 0.00 0.00; Zn -1.17 1.61 -0.32; Zn -1.60 -0.74 1.16; In 1.93 -0.42 -0.86; In 0.65 1.20 2.02; O -1.55 1.54 1.58; In -1.11 -0.47 -2.48; O -0.49 -2.37 1.35; O 2.46 1.16 1.00; O 0.89 -0.73 -2.68; O 0.27 2.85 -0.74; O -2.50 0.83 -1.56; Zn 1.37 -2.21 1.85; O 2.67 -1.95 0.37; Zn -0.82 -3.27 -0.29; Zn 2.27 2.53 -0.39; O 1.36 -0.64 3.12", "imaginary_wavenumber_cm⁻¹": 86, "over_the_lowest_site_eV": {"r²SCAN": 0.92, "HSE06": 0.9, "DD-PBE0": 0.9, "HSE06, relaxed": 0.91}, "prefactor_from_r²SCAN's_lowest_site_THz": {"100 °C": 0.35, "200 °C": 0.61, "300 °C": 1.4, "400 °C": 2.5}, "share_of_the_network's_resistance_in_r²SCAN": {"100 °C": "24%", "400 °C": "12%"}}, {"step": "the film rearranges about the defect", "top": "a saddle", "sites": ["In3Zn"], "O_moves_Å": 1.39, "film's_change": {"furthest_move": "O by 1.68 Å", "move_over_0.5_Å": "5 O, 1 In and 1 Zn", "bonds_broken": "3 In–O and 2 Zn–O", "bonds_made": "5 In–O and 3 Zn–O"}, "moving_O's_metals": "Zn at 2.02 Å (4 O), Zn at 2.11 Å (5 O), In at 2.16 Å (5 O), In at 2.44 Å (6 O)", "imaginary_wavenumber_cm⁻¹": 91, "over_the_lowest_site_eV": {"r²SCAN": 0.96, "HSE06": 0.9, "DD-PBE0": 0.9, "HSE06, relaxed": 0.91}, "prefactor_from_r²SCAN's_lowest_site_THz": {"100 °C": 0.22, "200 °C": 0.43, "300 °C": 1.0, "400 °C": 1.9}, "share_of_the_network's_resistance_in_r²SCAN": {"100 °C": "15%", "400 °C": "19%"}}, {"step": "O moves into the vacancy", "top": "a saddle", "sites": ["In3Zn2", "In3Zn"], "O_moves_Å": 2.16, "film's_change": {"furthest_move": "O by 2.16 Å", "move_over_0.5_Å": "3 O and 3 Zn", "bonds_broken": "1 In–O and 5 Zn–O", "bonds_made": "1 In–O and 5 Zn–O"}, "moving_O's_metals": "In at 2.01 Å (5 O), In at 2.05 Å (5 O), Zn at 2.09 Å (4 O)", "atoms_within_3.5_Å_of_the_moving_O_xyz": "O 0.00 0.00 0.00; In 0.77 1.53 1.06; In -1.29 -1.29 -0.93; Zn 1.85 -0.80 -0.57; O 0.66 -2.36 -0.72; Zn -1.39 2.02 -1.17; O 2.68 0.50 0.53; Zn -1.17 -1.39 2.11; O -1.33 2.40 0.78; O -2.38 0.45 -1.79; O 0.35 2.46 -1.88; O -2.33 -2.06 0.72; O 0.69 1.19 3.13; O 0.56 -1.94 2.78", "imaginary_wavenumber_cm⁻¹": 142, "over_the_lowest_site_eV": {"r²SCAN": 1.17, "HSE06": 1.15, "DD-PBE0": 1.15, "HSE06, relaxed": 1.13}, "prefactor_from_r²SCAN's_lowest_site_THz": {"100 °C": 4.3, "200 °C": 7.7, "300 °C": 18.0, "400 °C": 32.0}, "share_of_the_network's_resistance_in_r²SCAN": {"100 °C": "0%", "400 °C": "0%"}, "sets_the_barrier_in": ["HISS"]}], "long-range_barrier_eV": {"r²SCAN": 0.95, "HSE06": 1.07, "DD-PBE0": 1.07, "HISS": 1.3, "HSE06, relaxed": 1.07}, "its_range_across_methods": {"eV": 0.35, "percent_of_their_mean": 32}, "that_barrier_plus_the_lowest_site's_formation_energy_eV": {"r²SCAN": 2.07, "HSE06": 2.23, "DD-PBE0": 2.83, "HISS": 3.2, "HSE06, relaxed": 2.31}, "plainly_relaxed_vacancies_over_the_lowest_site_in_r²SCAN_eV": {"least": 0.21, "median": 1.33}, "level_(+2/0)_between_the_lowest_forms,_from_the_conduction_edge_eV": {"r²SCAN": 0.82, "HSE06": 0.55, "DD-PBE0": 0.26, "HISS": 0.17, "HSE06, relaxed": 0.49}, "diffusivity": {"100 °C": {"log10_of_D_in_cm²/s": {"r²SCAN": -15.5, "HSE06": -16.6, "DD-PBE0": -16.6, "HISS": -18.0, "HSE06, relaxed": -16.6}, "range_in_decades": 2.4, "log10_of_D_at_the_edge": "the same"}, "200 °C": {"log10_of_D_in_cm²/s": {"r²SCAN": -12.7, "HSE06": -13.6, "DD-PBE0": -13.6, "HISS": -14.6, "HSE06, relaxed": -13.6}, "range_in_decades": 1.9, "log10_of_D_at_the_edge": "the same"}, "300 °C": {"log10_of_D_in_cm²/s": {"r²SCAN": -10.8, "HSE06": -11.7, "DD-PBE0": -11.7, "HISS": -12.5, "HSE06, relaxed": -11.7}, "range_in_decades": 1.7, "log10_of_D_at_the_edge": "the same"}, "400 °C": {"log10_of_D_in_cm²/s": {"r²SCAN": -9.6, "HSE06": -10.4, "DD-PBE0": -10.4, "HISS": -11.1, "HSE06, relaxed": -10.4}, "range_in_decades": 1.5, "log10_of_D_at_the_edge": "the same"}}, "Arrhenius_fit_of_D": {"activation_energy_eV": {"r²SCAN": 1.0, "HSE06": 1.04, "DD-PBE0": 1.04, "HISS": 1.15, "HSE06, relaxed": 1.03}, "log10_of_D0_in_cm²/s": {"r²SCAN": -2.1, "HSE06": -2.6, "DD-PBE0": -2.6, "HISS": -2.4, "HSE06, relaxed": -2.7}}, "notes": ["The defect was undone at 51 minima of charge +2, and gains of up to 0.21 eV were added back at 21 of all 495. Without that, r²SCAN's barrier in the search would be 1.16 eV and not 0.94.", "In the search's r²SCAN a refused minimum lay 0.06 eV (6% of the long-range barrier) under the lowest site, in a film that had relaxed for good, with the gain that was then known added back. It wasn't kept, as its own or a neighbouring minimum's test found a still lower film, though it may not have taken all that gain.", "At 540 eV, 1 of the search's low minima became the same structure as another, which is counted once.", "In r²SCAN the level rests on a shallow neutral vacancy, whose electrons the band would probably take in a larger cell."], "run_times": ["rough r²SCAN relaxations of a search, in our DFT code, 217 runs (162 atoms): 51 to 1,916 s each on 4 vCPUs (AMD EPYC, Intel Xeon).", "rough r²SCAN searches for saddles, from guesses or nudged elastic bands, with their descents, in our DFT code, 352 runs (161 atoms): 64 to 4,762 s each on 4 vCPUs (AMD EPYC, Intel Xeon).", "rough r²SCAN nudged elastic bands with twice the images, and their saddles and descents, in our DFT code, 4 runs (161 atoms): 527 to 1,282 s each on 8 vCPUs (AMD EPYC, Intel Xeon).", "rough r²SCAN relaxations of a search, in our DFT code, 62 runs (162 atoms): 37 to 992 s each on 8 vCPUs (AMD EPYC, Intel Xeon).", "rough r²SCAN relaxations in a cell four times as large, in our DFT code, 6 runs (647 to 648 atoms): 98 to 400 s each on 16 vCPUs (AMD EPYC, Intel Xeon).", "r²SCAN relaxation and single point, in our DFT code, 10 runs (161 to 162 atoms): 154 to 418 s each on 8 vCPUs (AMD EPYC, Intel Xeon).", "single points in HSE06, DD-PBE0, HISS, with the search for lower states, in our DFT code, 3 runs (161 atoms): 587 to 748 s each on 16 vCPUs (AMD EPYC).", "HSE06 relaxation and single point, in our DFT code (161 atoms): 328 s on 16 vCPUs (AMD EPYC).", "the whole cell's rough r²SCAN force constants, by finite differences, in our DFT code, 7 runs (161 atoms): 6,947 to 14,832 s each on 4 vCPUs (AMD EPYC, Intel Xeon).", "single points in HSE06, DD-PBE0, HISS, with the search for lower states, in our DFT code, 19 runs (161 to 162 atoms): 37 to 57 s each on one H100.", "HSE06 relaxation and single point, in our DFT code, 8 runs (161 atoms): 22 to 36 s each on one H100.", "the whole cell's rough r²SCAN force constants, by finite differences, in our DFT code, 16 runs (161 to 162 atoms): 114 to 157 s each on one H100.", "r²SCAN saddle search and single point, in our DFT code, 12 runs (161 atoms): 172 to 415 s each on 8 vCPUs (AMD EPYC, Intel Xeon).", "HSE06 saddle search and single point, in our DFT code, 12 runs (161 atoms): 26 to 44 s each on one H100.", "the molecule O₂ in each method, in our DFT code (2 atoms): 44 s on one H200."]}